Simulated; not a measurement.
{"formula": "Rb2K3AtO6", "space_group": "C2/m", "property": "effective masses", "method": {"name": "r²SCAN without spin–orbit coupling or phonons, as the bare bands' conductivity masses, averaged over each edge's carriers at 300 K", "program": "The DFT code and BoltzTraP2 26.3.1"}, "notes": ["A carrier's mass is the harmonic mean over directions.", "The distance to the next band is the least at one k-point, among the states within 0.1 eV of the edge.", "Spin–orbit coupling on its heavy atoms can change the masses markedly.", "Coordinates of k are in the reciprocal axes of the conventional cell.", "The remaining notes are on the crystal's structure and ground state.", "Nearly all the compounds of At from which the hull is built are copies of like elements' compounds, so a missing competing phase is likelier than usual.", "Spin–orbit coupling, left out unless a result names it, is strong in At. In our r²SCAN tests it raised four astatides' formation energies by 0.2 eV per At atom, lowered KAtF₄'s by as much, and narrowed the astatides' gaps by up to 0.9 eV.", "The gap in r²SCAN is typically 20 to 30% too narrow, by our tests."], "caution": "Some of these results are doubtful; see the notes after them.", "structure": {"cell": {"a": 6.577, "b": 11.229, "c": 6.577, "beta": 112.38}, "sites": [["Rb", "4g", 0, 0.3211, 0], ["K", "2a", 0, 0, 0], ["K", "4h", 0, 0.1653, 0.5], ["At", "2d", 0, 0.5, 0.5], ["O", "4i", 0.3188, 0, 0.6875], ["O", "8j", 0.198, 0.3725, 0.6952]], "relaxed_in": "r²SCAN", "starting_structure": "a guess, made by putting other elements into another crystal's structure, with its cell estimated from like compounds, by learned potentials and a fit to DFT's volumes"}, "values": {"electron_mass_mₑ": 0.8, "electron_masses_by_direction_mₑ": {"at 9° from the normal to the ab plane": 0.69, "along b": 0.85, "at 9° from a": 0.88}, "electron_density_of_states_mass_mₑ": 0.76, "effective_density_of_conduction_states_at_300_K_per_cm3": 1.6e+19, "conduction_bottom_at": "Γ", "distance_to_the_next_conduction_band_eV": 3.56, "hole_mass_mₑ": 11, "hole_masses_by_direction_mₑ": {"at 12° from [10−1]": 5.3, "at 12° from [101]": 16, "along b": 47}, "hole_density_of_states_mass_mₑ": 15, "effective_density_of_valence_states_at_300_K_per_cm3": 1.5e+21, "valence_top_at": "zone-boundary point k = (0.5, 0.5, −0.5)", "distance_to_the_next_valence_band_eV": 0.0}, "ground_state": {"method": "r²SCAN", "program": "dft", "energy_above_hull_meV_per_atom": 0, "magnetic_order": "none"}, "notes_on_the_results": {"notes": ["The gap of these bands, 1.54 eV, is well under HSE06's with spin–orbit coupling, 2.68, so their edges may be other states than the real ones, or have other shapes."], "on_the_method": {"known_error": "We have no test on bands as narrow as its holes', whose masses depend strongly on the functional, and whose real carriers often hop as small polarons."}}, "run_times": {"this_property": ["r²SCAN single point with band energies, 5 runs (12 atoms, 40 k-points): from 10 s (bands at 77 k-points) to 30 s (bands at 320 k-points) on 16 vCPUs, summing to 88 s.", "BoltzTraP2, band interpolation and Boltzmann transport (12 atoms, 4 bands, 490 irreducible k-points): 8 s on 4 vCPUs (Intel Xeon).", "Together these used 24 vCPU-minutes."]}}